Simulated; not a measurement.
{"property": "segregation of a dopant, solute or vacancy to a planar fault", "host": "Mo", "host_structure": "bcc", "fault": "top of the slip by 1/2[1 -1 1] on (1 1 0)", "guest": "As on a site of Mo", "series": ["Guests on sites of Mo at the top of the slip by 1/2[1 -1 1] on (1 1 0) in bcc Mo"], "definition": "A segregation energy is that of the cell with the guest at a site, less that with it at the reference, 10.1 Å from the fault's middle. A negative one means that the fault binds the guest. The crystal has slipped by 0.50 of the vector, where its energy is highest, so a negative one lowers the barrier to slip.", "method": "r²SCAN, with plane waves and PAW, in a fixed periodic cell of 120 sites, in which the faults lie 22 Å apart and the guest 8.9 Å from its images. The learned potential PET-MAD, which knows no charge, relaxed 15 starts, with the guest or its neighbours pushed off each site. r²SCAN relaxed every atom, from each ideal site, keeping each start's symmetry, with each atomic plane's centre held sideways. The plane waves faded out smoothly about a cutoff of 450 eV, with Gaussian smearing of 0.2 eV, and energies are taken to zero width. It was relaxed on 4×3×1 k-points, and its energy is on 7×6×2 (generalised). The DFT code's search for lower electronic states ran on each final structure, on the coarser mesh, and included magnetic ones. PBEsol and RPBE repeated the main sites as single points on r²SCAN's structures, at 300 and 300 eV. The structures were scaled by 0.993 for PBEsol and 1.008 for RPBE, which brings the pure host to that functional's own volume. There is no spin–orbit coupling, and no vibration or temperature. Neighbours are listed out to 3.33 Å, or to 1.22 times the nearest one's distance if that is more.", "known_errors": "These segregation energies haven't been checked against measurements. Wider or longer cells, or denser k-meshes, moved the energies of ten substitutional solutes in nonmagnetic elemental metals by 0.005 eV (5%) on average, and at most by 0.02. Larger cells weren't tried in compounds. A search with three times the starts and no symmetry changed one of 13 cases drawn at random, none of them an interstitial, by over 0.01 eV. That was Ni in TiN, by 0.06, which can leave its site in several directions. A metal's expansion is an estimate, corrected by the finer mesh's stress and a guessed stiffness, and can differ by 0.05 Å from its relaxed structure's.", "doubts": ["Some of these results are doubtful; see the notes after them."], "segregation_energy_on_the_site_nearest_the_fault's_middle_eV": {"r2SCAN": -0.948, "PBEsol": -0.879, "RPBE": -0.861}, "agreement": "The methods agree on the sign. They span 0.087, or 10% of their mean size.", "sites": [{"height_ang": -1.21, "segregation_energy_eV": {"r2SCAN": -0.948, "PBEsol": -0.879, "RPBE": -0.861}, "r2SCAN": {"without_the_guest": {"neighbours_ang": "2 Mo at 2.723, 4 Mo at 2.729, 2 Mo at 2.787, 2 Mo at 3.145, 2 Mo at 3.151", "bader_charge_e": -0.01}, "neighbours_ang": "1 Mo at 2.682, 1 Mo at 2.687, 1 Mo at 2.717, 1 Mo at 2.722, 1 Mo at 2.737, 1 Mo at 2.743, 2 Mo at 2.774, 2 Mo at 3.105, 1 Mo at 3.162, 1 Mo at 3.175", "move_off_the_site_ang": 0.05, "bader_charge_e": -0.86, "segregation_on_the_coarser_mesh_eV": -1.003}}, {"height_ang": -3.44, "segregation_energy_eV": {"r2SCAN": 0.042, "PBEsol": 0.049, "RPBE": 0.046}, "r2SCAN": {"without_the_guest": {"neighbours_ang": "4 Mo at 2.723, 4 Mo at 2.729, 4 Mo at 3.146, 2 Mo at 3.151", "bader_charge_e": 0.0}, "neighbours_ang": "2 Mo at 2.731, 2 Mo at 2.745, 4 Mo at 2.753, 2 Mo at 3.125, 2 Mo at 3.144, 2 Mo at 3.158", "move_off_the_site_ang": 0.01, "bader_charge_e": -0.85, "segregation_on_the_coarser_mesh_eV": -0.008}}, {"height_ang": -5.66, "segregation_energy_eV": {"r2SCAN": 0.004}, "r2SCAN": {"without_the_guest": {"neighbours_ang": "2 Mo at 2.723, 6 Mo at 2.729, 2 Mo at 3.146, 4 Mo at 3.152", "bader_charge_e": 0.0}, "neighbours_ang": "5 Mo at 2.746, 3 Mo at 2.751, 2 Mo at 3.131, 2 Mo at 3.137, 2 Mo at 3.153", "move_off_the_site_ang": 0.0, "bader_charge_e": -0.84, "segregation_on_the_coarser_mesh_eV": -0.018}}, {"height_ang": -7.89, "segregation_energy_eV": {"r2SCAN": -0.027}, "r2SCAN": {"without_the_guest": {"neighbours_ang": "8 Mo at 2.729, 6 Mo at 3.151", "bader_charge_e": 0.0}, "neighbours_ang": "4 Mo at 2.745, 3 Mo at 2.750, 1 Mo at 2.754, 3 Mo at 3.138, 1 Mo at 3.142, 2 Mo at 3.155", "move_off_the_site_ang": 0.01, "bader_charge_e": -0.84, "segregation_on_the_coarser_mesh_eV": -0.038}}, {"height_ang": -10.11, "role": "the reference", "stands_at_eV": 0.0, "r2SCAN": {"without_the_guest": {"neighbours_ang": "8 Mo at 2.729, 6 Mo at 3.151", "bader_charge_e": 0.0}, "neighbours_ang": "4 Mo at 2.747, 4 Mo at 2.750, 2 Mo at 3.136, 2 Mo at 3.141, 1 Mo at 3.152, 1 Mo at 3.157", "move_off_the_site_ang": 0.0, "bader_charge_e": -0.85}}], "change_in_the_fault's_energy_for_each_percent_of_those_sites_mJ_per_m2": {"about": "It's an estimate for dilute guests spread at random, with no segregation. One part sums the energies on the 6 atomic planes of Mo nearest the fault, and is uncertain by about 3.7, from the reference alone. The other is from the fault's own stress, as each per cent changes the lattice by −0.032%, taken as alike along all axes.", "r2SCAN": -41.9, "its_parts": {"from_the_sites": -41.2, "from_the_lattice": -0.7}}, "relaxation_volume_at_the_reference_from_the_cell's_pressure_r2SCAN_ang3": -1.5, "clean_fault_r2SCAN": {"energy_mJ_per_m2": 1555, "expansion_along_the_normal_ang": 0.18, "volume_for_each_site_ang3": 15.77}, "perfect_crystal_r2SCAN": {"space_group": "Im-3m (229)", "unstrained_cell_to_which_the_indices_refer": {"a_ang": 3.151, "b_ang": 3.151, "c_ang": 3.151, "alpha": 90.0, "beta": 90.0, "gamma": 90.0}, "bulk_modulus_at_fixed_shape_and_sites_GPa": 272}, "structures_r2SCAN": {"about": "The atoms are those nearest the guest, in Å from it, with z along the fault's normal.", "cell_ang": [[7.277, -5.145, 0.0], [1.819, 10.291, 0.0], [0.455, -1.286, 22.457]], "at_a_height_of_-1.21_ang": ["As 0.000 0.000 0.000", "Mo 0.896 1.297 -2.170", "Mo -0.906 -1.304 -2.169", "Mo 2.717 -0.005 0.051", "Mo -2.721 -0.006 0.057", "Mo 1.323 -0.053 2.396", "Mo -1.337 0.053 2.395", "Mo -0.922 2.614 0.048", "Mo 0.913 -2.620 0.047", "Mo 1.817 -1.288 -2.162", "Mo -1.824 1.284 -2.161", "Mo 1.812 2.592 0.052", "Mo -1.824 -2.599 0.053", "Mo 0.474 2.627 2.510", "Mo -0.484 -2.632 2.509", "Mo 2.268 -2.580 2.472", "Mo -2.278 2.580 2.470", "Mo -0.005 -0.003 -4.392", "Mo 3.636 1.284 -2.166", "Mo -0.012 3.863 -2.171", "Mo -3.646 -1.289 -2.166", "Mo 0.003 -3.867 -2.170", "Mo 3.633 -2.577 0.043", "Mo 4.073 0.013 2.466", "Mo 3.179 2.565 2.484", "Mo -3.185 -2.576 2.486", "Mo -0.459 1.278 4.677", "Mo 0.449 -1.283 4.678"], "at_the_reference": ["As 0.000 0.000 0.000", "Mo 0.915 1.295 -2.239", "Mo -0.919 -1.299 -2.240", "Mo 2.748 -0.002 0.003", "Mo 0.916 1.294 2.245", "Mo -0.919 2.591 0.006", "Mo 0.915 -2.592 0.004", "Mo -2.750 -0.001 0.004", "Mo -0.919 -1.297 2.247", "Mo -1.813 1.280 -2.215", "Mo 1.813 -1.284 -2.217", "Mo 1.810 -1.283 2.222", "Mo -1.813 1.281 2.223", "Mo 1.820 2.573 0.005", "Mo -1.821 -2.579 0.005", "Mo -0.001 -0.002 -4.453", "Mo 3.642 1.283 -2.222", "Mo -0.004 3.862 -2.221", "Mo 3.637 -2.575 0.005", "Mo -3.644 -1.286 -2.222", "Mo 0.004 -3.865 -2.222", "Mo 3.644 1.282 2.230", "Mo -0.005 3.862 2.229", "Mo 0.004 -3.866 2.228", "Mo -3.645 -1.286 2.230", "Mo -0.001 -0.002 4.463"]}, "notes_on_the_results": {"doubts": ["The two farthest sites differ by 0.027 eV, or 3% of the largest energy near the fault, so the reference is that uncertain."]}, "run_times": ["r²SCAN relaxation of the perfect crystal, in the DFT code (1 atoms): 13 s on 8 vCPUs (AMD EPYC).", "r²SCAN single points of the perfect crystal, in the DFT code (10 atoms): 82 s on 8 vCPUs (AMD EPYC).", "r²SCAN relaxations and single points along a slip, in the DFT code (10 atoms): 1,217 s on 16 vCPUs (AMD EPYC).", "a search of a guest's sites and forms on the learned potential PET-MAD (120 atoms): 30 s on 16 vCPUs (AMD EPYC).", "r²SCAN runs of the wide cell without a guest, in the DFT code, 2 runs (120 atoms): 260 to 1,211 s each on 16 vCPUs (AMD EPYC).", "r²SCAN relaxation and single point of a guest at one site, in the DFT code, 5 runs (120 atoms): 2,056 to 2,656 s each on 16 vCPUs (AMD EPYC, Intel Xeon).", "PBEsol search for the perfect crystal's volume, in the DFT code (1 atoms): 5 s on 8 vCPUs (AMD EPYC).", "PBEsol single points on r²SCAN's structures, in the DFT code, 3 runs (120 atoms): 571 to 799 s each on 16 vCPUs (AMD EPYC, Intel Xeon).", "RPBE search for the perfect crystal's volume, in the DFT code (1 atoms): 6 s on 8 vCPUs (AMD EPYC).", "RPBE single points on r²SCAN's structures, in the DFT code, 3 runs (120 atoms): 700 to 764 s each on 16 vCPUs (Intel Xeon)."]}